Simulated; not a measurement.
{"formula": "Fe15Ge", "space_group": "Cmmm", "property": "magnetocrystalline anisotropy and orbital moments", "method": {"name": "r²SCAN with spin–orbit coupling, in the projected form, by second variation, summed by tetrahedra, without the spins' canting", "program": "dft", "known_error": "On 20 ferromagnetic metals in our tests, given their measured structures and orders, it had the measured easy direction for 16 and the anisotropy constant within a factor of two for 10, but another order can reverse its sign. r²SCAN has no unique form for spins that can tilt. On 60 random magnets with small cells, in the DFT code but with smearing, older PAW data and coarser k-meshes, the spin–orbit part in its multicollinear form, which we trust less, differed from the projected form's by a median of 21%, and had the other sign for 6."}, "notes": ["The anisotropy field is 2K/M, the magnetic hardness is √(K/μ₀M²), and the bound on the energy product is for a coercivity as large as that field.", "The anisotropy is for 0 K, and includes the dipolar energy. We haven't tested the orbital moments against measurements.", "An element's sites are numbered as they come in the structure.", "The remaining notes are on the crystal's structure and ground state.", "r²SCAN can give a metal moments that are too large, or that the real one lacks, and can choose the wrong order."], "structure": {"cell": {"a": 5.768, "b": 8.107, "c": 8.082}, "sites": [["Fe", "2a", 0, 0, 0], ["Fe", "2b", 0.5, 0, 0], ["Fe", "2c", 0.5, 0, 0.5], ["Fe", "4e", 0.25, 0.25, 0], ["Fe", "4f", 0.25, 0.25, 0.5], ["Fe", "8n", 0, 0.2485, 0.2506], ["Fe", "8o", 0.2551, 0, 0.2469], ["Ge", "2d", 0, 0, 0.5]], "relaxed_in": "r²SCAN", "starting_structure": "a guess, made by putting other elements into another crystal's structure, and relaxing or resizing it with learned potentials"}, "values": {"anisotropy_constant_MJ_per_m3": 0.17, "anisotropy_energy_meV_per_magnetic_atom": 0.014, "easy_axis": "c", "hard_axis": "a", "direction_is_clear_of_the_k_point_error": true, "anisotropy_field_T": 0.18, "magnetic_hardness_parameter": 0.19, "bound_on_the_energy_product_kJ_per_m3": 320, "spin_magnetisation_T": 2.4, "orbital_moments_μB": {"spins along c": {"Fe1": 0.047, "Fe2": 0.046, "Fe3": 0.044, "Fe4": 0.047, "Fe5": 0.047, "Fe6": 0.048, "Fe7": 0.049}, "spins along b": {"Fe1": 0.047, "Fe2": 0.048, "Fe3": 0.043, "Fe4": 0.045, "Fe5": 0.05, "Fe6": 0.046, "Fe7": 0.047}}}, "ground_state": {"method": "r²SCAN", "program": "dft", "energy_above_hull_meV_per_atom": 0, "magnetic_order": "ferromagnetic"}, "notes_on_the_results": {"notes": ["Spin–orbit coupling is added to the collinear state by second variation. In r²SCAN the spin moments within atomic spheres are Fe1 2.82, Fe2 2.70, Fe3 2.73, Fe4 2.81, Fe5 2.62, Fe6 2.77, Fe7 2.73, Ge −0.11 μB.", "The easiest direction is c. Spins along b cost 0.0136 meV per magnetic atom more, and along a, the hardest, 0.0235. The barrier between the first two is K = 0.173 MJ/m³, to within about 0.015 from the k-points and how they are summed.", "In meV per magnetic atom, the energy along b less that along c is made of +0.0130 from spin–orbit coupling in second variation with smearing, +0.0012 from removing the smearing and −0.0006 from the dipolar fields between the atoms (without a sample's shape). Half the change in each element's spin–orbit energy is Fe +0.0130, Ge −0.0002. That splits what two elements cause together equally between them, and would add up to the first part if second order were exact.", "Orbital moments are means over a site's atoms, projected on orthogonalised (Löwdin) atomic orbitals, in second variation, and positive where parallel to the atom's spin.", "The dipolar part is summed over the spin density of the run without spin–orbit coupling. It leaves out each atom's field on itself, taking an atom to be all the points that lie nearest to it. With touching spheres as the atoms, it would be −0.0004 meV per magnetic atom, in place of −0.0006.", "In its projected form, r²SCAN sees the spin density only along the direction that is being tested, so a tilt of the spins away from that direction has no exchange field. Symmetry lets the spins cant when they lie along some of these directions. The projected form leaves out the energy of that canting, which can exceed the whole anisotropy, and reverse its sign.", "The finest k-mesh has 2,048 points. The directions' energies are summed on it by tetrahedra, which have no smearing but converge more slowly with the k-mesh. The density, the spin and orbital moments and the elements' shares have a Gaussian smearing of 0.1 eV. The PAW data and the cutoff, of 561 eV, are the defaults of the DFT code."]}, "run_times": {"this_property": ["r²SCAN single point (16 atoms, 256 k-points, spin-polarised): 28 s on 8 vCPUs (Intel Xeon).", "NumPy and SciPy, dipolar sum over the spin density: 5 s on 8 vCPUs (Intel Xeon).", "r²SCAN single point with force-theorem magnetic anisotropy, continued from the converged state (16 atoms, 256 k-points, 2,048-point k-mesh for the non-self-consistent bands, spin-polarised): 5.7 min on 8 vCPUs (Intel Xeon).", "Together these used 50 vCPU-minutes."]}}